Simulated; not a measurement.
{"formula": "HfSnTe3", "space_group": "Pnma", "property": "band gap", "method": {"name": "HSE06, without phonons or spin–orbit coupling, but for the values that name the coupling", "program": "dft", "known_error": "In our tests on 27 semiconductors to which it gave under 1 eV, HSE06 missed the measured gap by 0.2 eV on average."}, "notes": ["The change that spin–orbit coupling makes to the gap is from HSE06 made self-consistent with it.", "In our tests on 16 gaps under 4 eV, HSE06 with the coupling was 0.2 eV narrower than measured on average, and it can be 1 eV narrower in an ionic crystal.", "Coordinates of k are in the reciprocal axes of the conventional cell.", "The remaining notes are on the crystal's structure and ground state.", "The ground state's band edges weren't searched for again with spin–orbit coupling, so its gap with that may be too wide. The ground state's two gaps alone don't show whether spin–orbit coupling has inverted the bands."], "values": {"band_gap_eV": 0.74, "gap_type": "direct", "valence_top_at": "Γ", "conduction_bottom_at": "Γ", "least_direct_gap_eV": 0.74, "band_gap_with_spin_orbit_eV": 0.47, "gap_type_with_spin_orbit": "indirect, but nearly direct", "least_direct_gap_with_spin_orbit_eV": 0.49}, "structure": {"cell": {"a": 10.365, "b": 4.081, "c": 15.514}, "sites": [["Hf", "4c", 0.1568, 0.25, 0.0483], ["Sn", "4c", 0.0562, 0.25, 0.6613], ["Te", "4c", 0.0173, 0.25, 0.8877], ["Te", "4c", 0.1706, 0.25, 0.4841], ["Te", "4c", 0.2624, 0.25, 0.2197]], "relaxed_in": "r²SCAN+rVV10", "starting_structure": "a guess, made by putting other elements into another crystal's structure, and relaxing or resizing it with learned potentials"}, "ground_state": {"method": "r²SCAN+rVV10", "program": "dft", "energy_above_hull_meV_per_atom": 21, "band_gap_eV": 0.48, "band_gap_with_spin_orbit_eV": 0.26, "magnetic_order": "none"}, "notes_on_the_results": {"notes": ["The conduction bands are as low at the zone-boundary point k = (0, 0, 0.5), to within 0.01 eV."]}, "run_times": {"this_property": ["HSE06 single point with band energies, 2 runs (20 atoms, 24 k-points, bands at 4 k-points): 34 to 60 s each on 32 vCPUs.", "HSE06 single point with band energies (20 atoms, 6 k-points, bands at 6 k-points): 64 s on 16 vCPUs (Intel Xeon).", "HSE06+SOC single point with band energies, 2 runs (20 atoms, 24 k-points): 10 min (bands at 1 k-point) and 12 min (bands at 5 k-points) on 32 vCPUs (Intel Xeon).", "Together these used 13 vCPU-hours."]}}